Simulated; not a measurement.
{"series": "The size of an interstitial B in crystals with a gap, at the charge 0", "what_changes": "the host", "about": "These values are gathered from the members' own records, and the series may have further members that aren't given here. A pair of members is compared in the methods that have both. The methods disagree on it if two put it in opposite orders, each by more than any stated margin, and it's otherwise too close to tell if one is within that margin. Signs are counted likewise. A percentage is null where the mean size is within the margin. Agreement between methods doesn't show that they're right.", "quantities": [{"quantity": "the relaxation volume, in Å³", "methods_and_checks": ["Plane-wave PAW DFT, from supercells' stresses, with each method on its own lattice. Against measurements, and as a share of their mean size, HSE06 missed the volumes of 12 dopants in Si, Ge, GaAs and diamond by 20% on average, the pressure shifts of 16 levels in Si, Ge, GaAs and InP by 19%, and the traceless dipoles of 6 defects in Si and diamond by 26%, with every clear sign right. Most of those levels' shifts are largely the band's own. No other host was checked, and so no oxide or nitride."], "members": [{"member": "diamond", "note": "The search had doubts of its own about this state, such as a rearranged host or a poor fit to a point charge.", "HSE06": 11.3, "DD-r²SCAN": 11.4, "r²SCAN": 11.7}, {"member": "zinc-blende BN", "HSE06": 12.3, "DD-r²SCAN": 12.4, "r²SCAN": 12.7}], "agreement": {"margin": 0.7, "all methods": {"on_each_member's_sign": {"agree": 2, "disagree": 0}, "on_each_pair's_order": {"agree": 1, "disagree": 0}}, "DD-r²SCAN against HSE06": {"on_each_member's_sign": {"agree": 2, "disagree": 0}, "on_each_pair's_order": {"agree": 1, "disagree": 0}, "mean_difference": 0.1, "mean_absolute_difference_as_percent_of_the_mean_size": 0.8, "mean_absolute_difference_in_changes_between_members_as_percent_of_their_mean_size": 0.0}, "r²SCAN against HSE06": {"on_each_member's_sign": {"agree": 2, "disagree": 0}, "on_each_pair's_order": {"agree": 1, "disagree": 0}, "mean_difference": 0.4, "mean_absolute_difference_as_percent_of_the_mean_size": 3.4, "mean_absolute_difference_in_changes_between_members_as_percent_of_their_mean_size": 0.0}}}]}